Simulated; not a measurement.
{"series": "Paramagnetic pairs with N on a site of B in bulk hexagonal BN, at the charge 0", "what_changes": "its partner (a small v is a vacancy)", "about": "These values are gathered from the members' own records, and the series may have further members that aren't given here. A pair of members is compared in the methods that have both. The methods disagree on it if two put it in opposite orders, each by more than any stated margin, and it's otherwise too close to tell if one is within that margin. Signs are counted likewise. A percentage is null where the mean size is within the margin. Agreement between methods doesn't show that they're right.", "quantities": [{"quantity": "the principal hyperfine coupling of ¹¹B, for the shell and along the axis where it's largest in HSE06, in MHz", "methods_and_checks": ["These are calculated by DFT in VASP, in HSE06, a dielectric-dependent PBE0, r²SCAN and PBEsol, all at HSE06's static structure, with no spin–orbit coupling. Even in the hybrids, a small isotropic part can be off by tens of per cent or more for that reason, as each record's tests on radicals show. Each cell has one k-point. For the same spin density a coupling goes as 1/S. Against measured couplings, HSE06's median error in size was 7% for nuclei other than transition-metal guests' own, which passed our check, and 39% for those, which missed it: d³ and d⁵ ions were too small, and the d⁷ and d⁸ ions of Co, Ni and Cu too large."], "members": [{"member": "Be_B, S = 1/2", "HSE06": -7.28, "DD-PBE0": -7.23, "r²SCAN": -6.26, "PBEsol": -6.34}, {"member": "C_B, S = 1/2", "HSE06": 22.7, "DD-PBE0": 22.8, "r²SCAN": 24.0, "PBEsol": 21.0}, {"member": "H_i, S = 1/2", "HSE06": 17.8, "DD-PBE0": 17.8, "r²SCAN": 19.6, "PBEsol": 17.6}, {"member": "Mg_B, S = 1/2", "HSE06": -5.79, "DD-PBE0": -5.7, "r²SCAN": -3.99, "PBEsol": -4.84}, {"member": "O_N, S = 1/2", "HSE06": 18.3, "DD-PBE0": 18.3, "r²SCAN": 20.3, "PBEsol": 18.0}, {"member": "v_B, S = 1/2", "HSE06": 21.2, "DD-PBE0": 21.3, "r²SCAN": 17.7, "PBEsol": 21.9}], "agreement": {"margin": 1.0, "all methods": {"on_each_member's_sign": {"agree": 6, "disagree": 0}, "on_each_pair's_order": {"agree": 11, "disagree": 2, "too_close_to_tell": 2}}, "DD-PBE0 against HSE06": {"on_each_member's_sign": {"agree": 6, "disagree": 0}, "on_each_pair's_order": {"agree": 14, "disagree": 0, "too_close_to_tell": 1}, "mean_difference": 0.0567, "mean_absolute_difference_as_percent_of_the_mean_size": 0.4, "mean_absolute_difference_in_changes_between_members_as_percent_of_their_mean_size": 0.4}, "r²SCAN against HSE06": {"on_each_member's_sign": {"agree": 6, "disagree": 0}, "on_each_pair's_order": {"agree": 12, "disagree": 2, "too_close_to_tell": 1}, "mean_difference": 0.737, "mean_absolute_difference_as_percent_of_the_mean_size": 12.3, "mean_absolute_difference_in_changes_between_members_as_percent_of_their_mean_size": 13.1}, "PBEsol against HSE06": {"on_each_member's_sign": {"agree": 6, "disagree": 0}, "on_each_pair's_order": {"agree": 13, "disagree": 0, "too_close_to_tell": 2}, "mean_difference": 0.065, "mean_absolute_difference_as_percent_of_the_mean_size": 5.1, "mean_absolute_difference_in_changes_between_members_as_percent_of_their_mean_size": 7.7}}}, {"quantity": "the principal hyperfine coupling of ¹⁴N, for the shell and along the axis where it's largest in HSE06, in MHz", "methods_and_checks": ["These are calculated by DFT in VASP, in HSE06, a dielectric-dependent PBE0, r²SCAN and PBEsol, all at HSE06's static structure, with no spin–orbit coupling. Even in the hybrids, a small isotropic part can be off by tens of per cent or more for that reason, as each record's tests on radicals show. Each cell has one k-point. For the same spin density a coupling goes as 1/S. Against measured couplings, HSE06's median error in size was 7% for nuclei other than transition-metal guests' own, which passed our check, and 39% for those, which missed it: d³ and d⁵ ions were too small, and the d⁷ and d⁸ ions of Co, Ni and Cu too large."], "members": [{"member": "Be_B, S = 1/2", "HSE06": 99.5, "DD-PBE0": 101.0, "r²SCAN": 106.0, "PBEsol": 70.3}, {"member": "C_B, S = 1/2", "HSE06": 124.0, "DD-PBE0": 125.0, "r²SCAN": 144.0, "PBEsol": 92.2}, {"member": "H_i, S = 1/2", "HSE06": 123.0, "DD-PBE0": 124.0, "r²SCAN": 143.0, "PBEsol": 93.6}, {"member": "Mg_B, S = 1/2", "HSE06": 105.0, "DD-PBE0": 106.0, "r²SCAN": 111.0, "PBEsol": 77.0}, {"member": "O_N, S = 1/2", "HSE06": 124.0, "DD-PBE0": 125.0, "r²SCAN": 146.0, "PBEsol": 95.2}, {"member": "v_B, S = 1/2", "HSE06": 157.0, "DD-PBE0": 158.0, "r²SCAN": 160.0, "PBEsol": 132.0}], "agreement": {"margin": 1.0, "all methods": {"on_each_member's_sign": {"agree": 6, "disagree": 0}, "on_each_pair's_order": {"agree": 12, "disagree": 0, "too_close_to_tell": 3}}, "DD-PBE0 against HSE06": {"on_each_member's_sign": {"agree": 6, "disagree": 0}, "on_each_pair's_order": {"agree": 12, "disagree": 0, "too_close_to_tell": 3}, "mean_difference": 1.08, "mean_absolute_difference_as_percent_of_the_mean_size": 0.9, "mean_absolute_difference_in_changes_between_members_as_percent_of_their_mean_size": 0.7}, "r²SCAN against HSE06": {"on_each_member's_sign": {"agree": 6, "disagree": 0}, "on_each_pair's_order": {"agree": 12, "disagree": 0, "too_close_to_tell": 3}, "mean_difference": 12.9, "mean_absolute_difference_as_percent_of_the_mean_size": 10.6, "mean_absolute_difference_in_changes_between_members_as_percent_of_their_mean_size": 43.6}, "PBEsol against HSE06": {"on_each_member's_sign": {"agree": 6, "disagree": 0}, "on_each_pair's_order": {"agree": 12, "disagree": 0, "too_close_to_tell": 3}, "mean_difference": -28.7, "mean_absolute_difference_as_percent_of_the_mean_size": 23.5, "mean_absolute_difference_in_changes_between_members_as_percent_of_their_mean_size": 11.2}}}]}